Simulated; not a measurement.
{"film": "amorphous Ga–Zn oxide (Ga:Zn = 2:1)", "defect": "a doubly ionised oxygen vacancy", "series": "Oxygen vacancies in whole cells of amorphous In–Ga–Zn oxides, from film to film", "method": "Plane-wave PAW DFT in our DFT code, at the one k-point (¼, ¼, ¼) and at the film's own fixed lattice. r²SCAN found the structures, with the middle of a smooth cutoff at 330 eV in the searches and then at 540 eV. HSE06, DD-PBE0 and HISS are single points at those structures, at 510 eV. DD-PBE0 has 1/ε∞ = 0.313 of exact exchange, by the film's calculated ε∞, and HISS is a double range-separated hybrid. An even number of electrons was relaxed without spin, and then tested for a lower magnetic state in r²SCAN, but not in the hybrids. \"HSE06, relaxed\" has each structure converged again in HSE06. The search alone was at the k-point (½, ½, ½). A site is named by the metals about its O in the perfect film. A vacancy's site is the O's place that is left over when all O are matched to those by the least movement. The vacancy was relaxed at every O, and again with each near O halfway into it. Further starts came from a learned potential, which relaxed nine hard shakes at every O, and annealed the 16 lowest sites for 16 ps at up to 900 K. The neutral vacancy was relaxed at every O and about the lowest ionised forms, with metals drawn together, but had no anneal of its own, which may raise the level. A neutral form counts only if it keeps its electrons, though one that gives them to the conduction band may lie lower. A minimum or a hop wasn't kept if its atoms that move over 0.5 Å (16 or more, for a neutral form) form a chain across the cell, and so join their own images. A glass can relax for good when it's disturbed. So at low or limiting minima the defect was undone and the film relaxed, and any gain of over 0.05 eV was added back there, and at each minimum that is nearer to that film than to the first. That test can miss a gain, so a low site may still owe some of its depth to one. It can also find a gain that a form hadn't taken, which puts that form too high. A vacancy's O was put back in its own place and in other holes, 24 of them for the lowest sites. Hops between those minima were then tried in rounds, the likeliest to carry the flow first, by nudged elastic bands, and each saddle was converged and relaxed down both sides. It gets the lesser of their gains, and lies no lower than either. A converged elastic band also joins its own ends, at its top, and a low one that failed to was run longer, with twice the images. A band can step over a narrow saddle or a gain, or pass through a minimum or a hop that spans the cell, and so may join its ends too low. A minimum's chain across the cell was counted from the first film. But once the search had ended, up to two refused minima of charge +2 were tested further, if they lay over 0.05 eV under the lowest and had no chain as counted from a film that had relaxed for good. Each was kept if it stayed that low after more tests for a gain, and also after allowing for its change against plain vacancies in a cell four times as large. A gain that those tests found was also added back at any kept minimum that is nearer to its film than to every earlier one. The long-range barrier is the top of the lowest way that was found from a site to its own periodic image, over the cell's lowest site, without the zero-point energy. The diffusivity D is that of one defect in equilibrium on the whole periodic network, as the mean of three axes. The search aims at the lowest way in any direction, so D is often that of one channel, which repeats from cell to cell. Rates are from harmonic transition-state theory with quantum modes and no thermal expansion, times Skodje and Truhlar's tunnelling factor for a parabolic barrier. A prefactor is one saddle's rate divided by exp(−barrier/kT), so it includes the zero-point energy, which the barrier leaves out. Every method's rate has r²SCAN's prefactor, in which any other mode within 15 cm⁻¹ of zero counts as 15. The modes are the whole cell's, at the search's settings. A site's share of the time includes its vibrations' free energy, and a rate from the lowest site counts only for that site's share. Only the sites and saddles that matter most were converged at 540 eV, and have their own hybrids and modes. The rest keep the search's energies, moved as those moved on average, though a hybrid can reorder them by a few tenths of an eV. A linear fit of ours, of the hybrids' energies to interatomic distances, then picked any further minima of charge +2 that a hybrid might put under the lowest, and up to three of those were converged too. One was passed over if it lay in another relaxed film, or if its own or a neighbour's undoing showed a gain in r²SCAN, or by that fit one of over half its depth in a hybrid. No value is the fit's. It also picked saddles to converge, where their assumed heights made a hybrid's way across seem too low or too high. A step's free energy is never taken as lower than that of either end. Where unconverged minima more than halved D in that way, the weightiest were converged too. A missed hop would make D too low, and a missed deeper site too high. A real film also has rarer and deeper sites than one cell, and other defects that trap, so fewer defects should move more slowly there. A formation energy has the Fermi level at the same method's conduction edge, with the atoms at rest, counts O from ½O₂ and H from ½H₂, and has Kumagai and Oba's correction for a charge's images, as the mean over the cell's converged structures at that charge. The level is the Fermi level at which the lowest forms that were found at the two charges tie, wherever they lie in the cell. It's counted from that edge, so one in the gap is negative. D is the vacancy's, as the net flow of O that it carries, and not a tracer's. D at the edge is for the Fermi level at the conduction edge, if the ionised vacancy freely becomes the cell's lowest neutral one, which is assumed not to move. That one's hops would raise it, and a lower neutral form would lower it. It leaves out the charge +1, and the change in vibrations between those two. In, Ga and Zn count as bonded to O within 2.65, 2.35 and 2.5 Å, and to H within 2.45, 2.2 and 2.25. A bond to O is broken or made if it passes that by 0.15 Å on both sides.", "film's_making": "The film is modelled by 8 cubic, periodic and stoichiometric cells of 168 atoms, with no surface and no hydrogen of their own. A learned potential cooled each from a melt, at 10 K/ps from 1,900 to 700 K, at no pressure. r²SCAN relaxed the cells to zero pressure, though a cube keeps a shear stress of about 1 GPa, and aged them: it put a vacancy (neutral, and +2) or a proton at each O, or a hydride beside each metal atom, relaxed, undid that and relaxed again, and kept any form that was over 0.04 eV lower with no O–O or metal–metal bond. A wider search can still find lower ones. A sputtered or ALD film isn't made so, and its structure may differ.", "known_errors": "An ionised vacancy's change fills much of so small a cell, so one cell's figures are rough. In six cells of different compositions, r²SCAN's search went on with more starts at every O, about 65% more hops and a longer anneal at 1,000 K. That found a lower way across in three, by 0.10 to 0.32 eV, and moved the barrier by 0.13 eV (root mean square; 9%) and D at 300 °C by 0.9 of a decade. In 12 cells the lowest site and the two weightiest saddles were converged again in a cell eight times as large, in r²SCAN at the lower cutoff and with no new search. The heights of 19 saddles moved by 0.27 eV (root mean square; 19% of the mean barrier), and by up to 0.8, while 5 didn't converge. None of those cells was of lowered density. A minimum that is nearer to several relaxed films than to the first takes the greatest of their gains, which may be too much. At the search's own sites every method takes r²SCAN's gain, which the lowest has in about a third of the cells. Some of a site's depth in a hybrid may be a gain of the film's that r²SCAN lacks. The remaining tests were of single hops in such films. At the full cutoff and with opposite finite differences, 12 hops' r²SCAN prefactors moved by 0.08 of a decade (root mean square; 20%), but the harmonic approximation itself wasn't tested. At the same structures, 31 r²SCAN barriers differed in VASP by 0.05 eV (root mean square; 6%). Against the RPA at the same structures, 36 barriers of defects with H were on average 12% lower in r²SCAN, and 7 to 8% in HSE06 and DD-PBE0, while HISS's scattered by 12%. For 24 of bare vacancies, the root mean square difference was 5% in HSE06 and DD-PBE0, 10% in r²SCAN and 14% in HISS.", "lab_check": "We found no measured barrier or rate that is known to be this defect's, so these values are unchecked. Models of films' anneals and transistors' drift that were built on like calculations have missed their tests against measurements.", "cell": {"name": "cell 3", "atoms": "Ga48 Zn24 O96", "side_Å": 12.69, "film's_density_g/cm³": 5.08, "defects_per_cm³": "5e+20"}, "search": "763 relaxations and 630 tried hops gave 526 minima and 274 saddles that were kept. Of those, 3 sites and 9 tops were converged at 540 eV and kept, which in r²SCAN at 300 °C have 100% of the defect's time and 92% of the resistance. The main ones are given.", "lowest_sites": [{"site": "O 137 (GaZn2)", "film's_change": {"furthest_move": "Ga by 1.08 Å", "move_over_0.5_Å": "1 Ga, 1 Zn and 2 O", "bonds_broken": "1 Ga–O and 1 Zn–O", "bonds_made": "1 Ga–O and 1 Zn–O"}, "over_the_lowest_eV": {"r²SCAN": 0.0, "HSE06": 0.0, "DD-PBE0": 0.0, "HISS": 0.0, "HSE06, relaxed": 0.0}, "share_of_the_defect's_time_in_r²SCAN": {"100 °C": "90%", "400 °C": "69%"}}, {"site": "O 137 (GaZn2)", "film's_change": {"furthest_move": "Ga by 1.09 Å", "move_over_0.5_Å": "1 Ga, 3 Zn and 2 O", "bonds_broken": "1 Ga–O and 2 Zn–O", "bonds_made": "1 Ga–O and 3 Zn–O"}, "over_the_lowest_eV": {"r²SCAN": 0.08, "HSE06": 0.11, "DD-PBE0": 0.12, "HISS": 0.14, "HSE06, relaxed": 0.11}, "share_of_the_defect's_time_in_r²SCAN": {"100 °C": "7%", "400 °C": "15%"}}], "lowest_way_across_in_r²SCAN": {"steps": 11, "sites": "O 111 (Ga2Zn2), O 118 (Ga2Zn2), O 166 (Ga2Zn), O 78 (Ga3Zn), O 111 (Ga2Zn2)"}, "limiting_steps": [{"step": "O moves into the vacancy", "top": "a saddle", "sites": ["Ga2Zn2", "Ga2Zn2"], "O_moves_Å": 2.21, "film's_change": {"furthest_move": "O by 2.21 Å", "move_over_0.5_Å": "2 O and 2 Ga", "bonds_broken": "4 Ga–O and 1 Zn–O", "bonds_made": "2 Ga–O"}, "moving_O's_metals": "Ga at 1.76 Å (4 O), Zn at 1.85 Å (4 O)", "atoms_within_3.5_Å_of_the_moving_O_xyz": "O 0.00 0.00 0.00; Ga -1.51 -0.77 -0.48; Zn 1.85 0.10 -0.08; O -0.62 -2.70 -0.54; O 0.12 1.12 2.59; O 2.12 -1.08 1.55; O -2.77 -0.16 0.87; O -2.24 -0.08 -2.02; Zn -0.33 -2.67 1.45; O 2.26 2.14 0.62; Ga 0.96 2.55 1.82; Ga 0.52 -2.60 -1.98; O -0.76 -1.43 2.89; Ga 1.33 -0.24 3.04; O 2.83 -0.01 -1.79; O 0.50 1.70 -2.84; Ga -1.62 0.29 3.00", "imaginary_wavenumber_cm⁻¹": 101, "over_the_lowest_site_eV": {"r²SCAN": 1.76, "HSE06": 1.75, "DD-PBE0": 1.76, "HISS": 1.76, "HSE06, relaxed": 1.75}, "prefactor_from_r²SCAN's_lowest_site_THz": {"100 °C": 69.0, "200 °C": 80.0, "300 °C": 86.0, "400 °C": 91.0}, "share_of_the_network's_resistance_in_r²SCAN": {"100 °C": "58%", "400 °C": "64%"}}, {"step": "O moves into the vacancy", "top": "a saddle", "sites": ["Ga2Zn2", "GaZn2"], "O_moves_Å": 1.53, "film's_change": {"furthest_move": "O by 1.53 Å", "move_over_0.5_Å": "2 O and 2 Zn", "bonds_broken": "1 Ga–O and 2 Zn–O", "bonds_made": "1 Ga–O and 3 Zn–O"}, "moving_O's_metals": "Zn at 1.87 Å (4 O), Zn at 1.94 Å (4 O), Zn at 2.31 Å (4 O)", "atoms_within_3.5_Å_of_the_moving_O_xyz": "O 0.00 0.00 0.00; Zn 1.09 1.42 0.52; Zn 0.96 -1.17 -1.23; Zn 0.91 -1.35 1.64; Ga -0.82 0.96 -2.35; O 2.31 -1.47 0.24; O -0.35 -2.73 -1.29; O -2.82 -1.38 -0.17; O 0.73 -0.43 -3.03; O -0.63 -2.64 1.62; O -2.35 1.56 -1.44; O 1.66 0.96 2.55; O 0.23 3.20 0.54; Ga -1.99 -2.06 -1.68; O 2.96 1.56 0.09; Ga -2.35 -2.13 1.39; O 0.26 2.58 -2.31", "imaginary_wavenumber_cm⁻¹": 184, "over_the_lowest_site_eV": {"r²SCAN": 1.82, "HSE06": 1.95, "DD-PBE0": 2.07, "HISS": 2.3, "HSE06, relaxed": 1.94}, "prefactor_from_r²SCAN's_lowest_site_THz": {"100 °C": 460.0, "200 °C": 370.0, "300 °C": 320.0, "400 °C": 300.0}, "share_of_the_network's_resistance_in_r²SCAN": {"100 °C": "24%", "400 °C": "13%"}}, {"step": "O moves into the vacancy", "top": "a saddle", "sites": ["Ga2Zn2", "GaZn2"], "O_moves_Å": 1.85, "film's_change": {"furthest_move": "O by 1.85 Å", "move_over_0.5_Å": "3 O, 1 Ga and 3 Zn", "bonds_broken": "2 Ga–O and 1 Zn–O", "bonds_made": "2 Ga–O and 2 Zn–O"}, "moving_O's_metals": "Zn at 1.96 Å (4 O), Zn at 2.10 Å (4 O), Ga at 2.19 Å (4 O), Ga at 2.20 Å (5 O)", "atoms_within_3.5_Å_of_the_moving_O_xyz": "O 0.00 0.00 0.00; Zn 1.38 1.23 0.65; Zn 1.34 -1.29 -0.97; Ga -1.20 -1.27 1.32; Ga -0.68 0.89 -1.90; O -2.48 -1.46 0.08; O -0.04 -2.75 -0.89; O -2.27 1.52 -1.23; O 0.06 -2.32 2.02; O 2.68 -1.54 0.47; Ga -1.69 -2.21 -1.44; O 0.55 2.38 -1.96; O 0.59 3.01 0.75; O -1.62 -0.78 -2.61; O 1.32 -0.81 -2.81; Zn 1.89 -1.50 2.26; Zn -3.41 0.20 -0.41", "imaginary_wavenumber_cm⁻¹": 98, "over_the_lowest_site_eV": {"r²SCAN": 1.86, "HSE06": 1.93, "DD-PBE0": 2.02, "HISS": 2.12, "HSE06, relaxed": 1.92}, "prefactor_from_r²SCAN's_lowest_site_THz": {"100 °C": 370.0, "200 °C": 350.0, "300 °C": 330.0, "400 °C": 330.0}, "share_of_the_network's_resistance_in_r²SCAN": {"100 °C": "6%", "400 °C": "7%"}}, {"step": "O moves into the vacancy", "top": "a saddle", "sites": ["Ga3Zn", "Ga2Zn2"], "O_moves_Å": 1.77, "film's_change": {"furthest_move": "O by 1.77 Å", "move_over_0.5_Å": "4 O and 1 Zn", "bonds_broken": "2 Ga–O and 2 Zn–O", "bonds_made": "1 Ga–O and 2 Zn–O"}, "moving_O's_metals": "Ga at 1.80 Å (4 O), Zn at 1.87 Å (4 O)", "atoms_within_3.5_Å_of_the_moving_O_xyz": "O 0.00 0.00 0.00; Ga 1.57 -0.20 0.85; Zn -1.76 0.51 0.38; Ga 0.87 2.26 -1.37; Ga 0.20 -2.82 0.49; O 1.46 -1.92 1.60; O 0.96 0.87 -2.60; Zn -0.03 2.15 1.96; O -1.37 0.65 2.54; O 2.86 -0.61 -0.41; O 1.69 1.12 2.15; O 0.03 2.97 0.13; O -1.56 -2.75 -0.09; O -0.74 -1.73 -2.73; Ga 2.67 0.25 -2.07; O -2.67 2.18 0.06", "imaginary_wavenumber_cm⁻¹": 136, "over_the_lowest_site_eV": {"r²SCAN": 1.81, "HSE06": 1.82, "DD-PBE0": 1.86, "HISS": 1.81, "HSE06, relaxed": 1.82}, "prefactor_from_r²SCAN's_lowest_site_THz": {"100 °C": 28.0, "200 °C": 30.0, "300 °C": 31.0, "400 °C": 32.0}, "share_of_the_network's_resistance_in_r²SCAN": {"100 °C": "2%", "400 °C": "2%"}, "sets_the_barrier_in": ["r²SCAN", "HSE06", "HSE06, relaxed"]}, {"step": "the film rearranges about the defect", "top": "a saddle", "sites": ["Ga2Zn2"], "O_moves_Å": 0.63, "film's_change": {"furthest_move": "Ga by 1.44 Å", "move_over_0.5_Å": "1 Ga, 1 Zn and 3 O", "bonds_broken": "1 Ga–O and 2 Zn–O", "bonds_made": "3 Ga–O and 1 Zn–O"}, "moving_O's_metals": "Ga at 1.86 Å (4 O), Zn at 1.91 Å (4 O)", "atoms_within_3.5_Å_of_the_moving_O_xyz": "O 0.00 0.00 0.00; Ga 1.30 -1.33 -0.10; Zn 0.03 0.97 -1.64; Ga -0.72 0.84 2.39; Ga -1.86 -1.85 0.76; O -1.09 -0.99 2.33; O 1.70 -1.45 1.82; O 2.75 -0.41 -0.85; O -1.19 -2.57 -0.76; O -1.99 0.22 -2.41; O 0.53 -1.47 -2.77; O -3.20 -0.69 0.37; Ga -3.19 0.49 -1.06; Zn -1.40 -1.73 -2.58; O 0.64 2.08 2.63; O -0.79 2.72 -2.01", "imaginary_wavenumber_cm⁻¹": 121, "over_the_lowest_site_eV": {"r²SCAN": 1.69, "HSE06": 1.8, "DD-PBE0": 1.87, "HISS": 1.93, "HSE06, relaxed": 1.79}, "prefactor_from_r²SCAN's_lowest_site_THz": {"100 °C": 140.0, "200 °C": 140.0, "300 °C": 140.0, "400 °C": 140.0}, "share_of_the_network's_resistance_in_r²SCAN": {"100 °C": "0%", "400 °C": "0%"}, "sets_the_barrier_in": ["DD-PBE0"]}, {"step": "the film rearranges about the defect", "top": "a saddle", "sites": ["GaZn3", "Ga2Zn2"], "O_moves_Å": 1.31, "film's_change": {"furthest_move": "O by 1.31 Å", "move_over_0.5_Å": "2 O", "bonds_broken": "1 Ga–O", "bonds_made": "1 Zn–O"}, "moving_O's_metals": "Ga at 1.79 Å (5 O), Zn at 1.92 Å (4 O), Zn at 1.93 Å (4 O)", "atoms_within_3.5_Å_of_the_moving_O_xyz": "O 0.00 0.00 0.00; Ga -0.98 -1.18 -0.91; Zn 1.80 -0.21 0.64; Zn -0.36 1.72 0.78; O 1.35 1.58 1.65; O -1.47 2.24 -0.72; O -0.87 -0.22 -2.65; Zn -0.05 -1.74 2.20; O -1.39 -2.30 0.88; O 0.06 -2.69 -1.13; O 1.71 -1.95 1.51; Ga 0.97 0.73 -2.76; O 2.18 -0.81 -2.28; Ga -1.84 1.46 -2.36; O -2.93 -1.33 -1.02; O -1.91 1.99 2.15", "imaginary_wavenumber_cm⁻¹": 80, "over_the_lowest_site_eV": {"r²SCAN": 1.94, "HSE06": 1.93, "DD-PBE0": 1.9, "HISS": 1.9, "HSE06, relaxed": 1.93}, "prefactor_from_r²SCAN's_lowest_site_THz": {"100 °C": 0.11, "200 °C": 0.14, "300 °C": 0.17, "400 °C": 0.18}, "share_of_the_network's_resistance_in_r²SCAN": {"100 °C": "0%", "400 °C": "0%"}, "sets_the_barrier_in": ["HISS"]}], "long-range_barrier_eV": {"r²SCAN": 1.81, "HSE06": 1.82, "DD-PBE0": 1.87, "HISS": 1.9, "HSE06, relaxed": 1.82}, "its_range_across_methods": {"eV": 0.09, "percent_of_their_mean": 5}, "that_barrier_plus_the_lowest_site's_formation_energy_eV": {"r²SCAN": 4.6, "HSE06": 4.94, "DD-PBE0": 6.15, "HISS": 6.02, "HSE06, relaxed": 4.98}, "plainly_relaxed_vacancies_over_the_lowest_site_in_r²SCAN_eV": {"least": 0.0, "median": 2.1}, "level_(+2/0)_between_the_lowest_forms,_from_the_conduction_edge_eV": {"r²SCAN": 0.17, "HSE06": -0.07, "DD-PBE0": -0.61, "HISS": -0.4, "HSE06, relaxed": -0.1}, "diffusivity": {"100 °C": {"log10_of_D_in_cm²/s": {"r²SCAN": -24.4, "HSE06": -25.1, "DD-PBE0": -25.9, "HISS": -26.2, "HSE06, relaxed": -25.1}, "range_in_decades": 1.8, "log10_of_D_at_the_edge": {"r²SCAN": -24.4, "HSE06": -27.1, "DD-PBE0": -42.3, "HISS": -37.1, "HSE06, relaxed": -27.8}}, "200 °C": {"log10_of_D_in_cm²/s": {"r²SCAN": -19.4, "HSE06": -19.8, "DD-PBE0": -20.5, "HISS": -20.8, "HSE06, relaxed": -19.8}, "range_in_decades": 1.5, "log10_of_D_at_the_edge": {"r²SCAN": -19.4, "HSE06": -21.4, "DD-PBE0": -33.4, "HISS": -29.3, "HSE06, relaxed": -21.9}}, "300 °C": {"log10_of_D_in_cm²/s": {"r²SCAN": -16.1, "HSE06": -16.4, "DD-PBE0": -17.0, "HISS": -17.3, "HSE06, relaxed": -16.4}, "range_in_decades": 1.2, "log10_of_D_at_the_edge": {"r²SCAN": -16.1}}, "400 °C": {"log10_of_D_in_cm²/s": {"r²SCAN": -13.8, "HSE06": -14.0, "DD-PBE0": -14.5, "HISS": -14.8, "HSE06, relaxed": -14.1}, "range_in_decades": 1.1, "log10_of_D_at_the_edge": {"r²SCAN": -13.8, "HSE06": -15.1, "DD-PBE0": -23.5, "HISS": -20.8, "HSE06, relaxed": -15.4}}}, "Arrhenius_fit_of_D": {"activation_energy_eV": {"r²SCAN": 1.77, "HSE06": 1.84, "DD-PBE0": 1.89, "HISS": 1.89, "HSE06, relaxed": 1.84}, "log10_of_D0_in_cm²/s": {"r²SCAN": -0.5, "HSE06": -0.2, "DD-PBE0": -0.3, "HISS": -0.7, "HSE06, relaxed": -0.3}}, "notes": ["The defect was undone at 33 minima of charge +2, and the film gained under 0.05 eV at each."], "run_times": ["rough r²SCAN relaxations of a search, in our DFT code, 117 runs (168 atoms): 42 to 1,643 s each on 4 vCPUs (AMD EPYC, Intel Xeon).", "rough r²SCAN searches for saddles, from guesses or nudged elastic bands, with their descents, in our DFT code, 585 runs (167 atoms): 94 to 7,277 s each on 4 vCPUs (AMD EPYC, Intel Xeon).", "rough r²SCAN nudged elastic bands with twice the images, and their saddles and descents, in our DFT code, 4 runs (167 atoms): 975 to 1,747 s each on 8 vCPUs (AMD EPYC, Intel Xeon).", "rough r²SCAN searches for saddles, from guesses or nudged elastic bands, with their descents, in our DFT code, 45 runs (167 atoms): 74 to 1,555 s each on 8 vCPUs (AMD EPYC, Intel Xeon).", "rough r²SCAN relaxations of a search, in our DFT code, 7 runs (168 atoms): 58 to 393 s each on 8 vCPUs (AMD EPYC 9755).", "r²SCAN relaxation and single point, in our DFT code, 3 runs (167 atoms): 254 to 473 s each on 8 vCPUs (Intel Xeon).", "single points in HSE06, DD-PBE0, HISS, with the search for lower states, in our DFT code, 12 runs (167 atoms): 35 to 72 s each on one H100.", "HSE06 relaxation and single point, in our DFT code, 3 runs (167 atoms): 19 to 30 s each on one H100.", "the whole cell's rough r²SCAN force constants, by finite differences, in our DFT code, 12 runs (167 atoms): 116 to 176 s each on one H100.", "r²SCAN saddle search and single point, in our DFT code, 9 runs (167 atoms): 218 to 614 s each on 8 vCPUs (AMD EPYC 9755, Intel Xeon).", "HSE06 saddle search and single point, in our DFT code, 9 runs (167 atoms): 25 to 45 s each on one H100.", "the molecule O₂ in each method, in our DFT code (2 atoms): 43 s on one H200."]}